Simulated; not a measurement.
{"formula": "CaPd3", "space_group": "I4/mmm", "property": "orbital make-up of the electronic states", "method": {"name": "r²SCAN, with Löwdin's projections of the states", "program": "our DFT code", "known_error": "In our tests on 61 crystals, our DFT code and VASP agreed within 0.05 eV on a centre and 1 point on a share nine times in ten, but another choice of orbitals often changes a share by 10 to 60% of itself, and typically moves a centre by 0.1 eV, or by 0.3 for an early metal's d and 0.7 for a metal's p."}, "notes": ["Our DFT code projects the states on free atoms' orbitals, made orthogonal by Löwdin's method, and our own script averages over energy, so counts and shares are approximate.", "A shell's centre is the mean energy of the middle 80% of its filled states, over all its element's atoms, and its marks are the means around their 10% and 90% points. Its count includes its share of the bonds, so a formally empty shell has one too.", "Energies are from the Fermi level, and states are counted down to −12 eV. A shell may have gaps between its marks, so its centre is a mean and needn't be a level. Weight in a distant band can pull a mark far out, and the centre too.", "Densities of states are of both spins, and are converged to about 5%, except beside narrow peaks and in dips. Those at the Fermi level are averaged over about 0.1 eV, so beside a steep edge they take in its tail.", "The rest of the states lies in shells that aren't named, such as most elements' outer s, or in no orbital, as between the atoms. Most metals' empty p shells aren't projected on, so their neighbours' counts and shares take in part of that weight.", "The empty d shell of Ca is projected on for the shares, and not for the counts.", "The d shell of Ca is wide enough to take in part of the neighbours' states, so its weight at the Fermi level can be too high."], "structure": {"cell": {"a": 4.098, "c": 16.314}, "sites": [["Ca", "4e", 0, 0, 0.1232], ["Pd", "4c", 0, 0.5, 0], ["Pd", "4d", 0, 0.5, 0.25], ["Pd", "4e", 0, 0, 0.3741]], "relaxed_in": "r²SCAN", "starting_structure": "a guess, made by putting other elements into another crystal's structure, and relaxing or resizing it with learned potentials"}, "values": {"filled_shells": {"Pd 4d": {"electrons_per_atom": 9.5, "centre_eV": -2.17, "lower_mark_eV": -3.6, "upper_mark_eV": -0.7}}, "states_at_the_fermi_level_per_eV_per_atom": 0.65, "mean_states_per_eV_per_atom_in_ranges_from_the_fermi_level": {"−1.5 to 0 eV": 1.63, "−0.3 to 0 eV": 1.16, "0 to 0.3 eV": 0.32, "0 to 1.5 eV": 0.29}, "shares_at_the_fermi_level_percent": {"Pd 4d": 84, "Ca 3d": 4, "the rest": 12}, "states_at_the_fermi_level_per_eV_per_atom_of_its_element": {"Ca 3d": 0.11, "Pd 4d": 0.73}}, "ground_state": {"method": "r²SCAN", "program": "our DFT code", "energy_above_hull_meV_per_atom": 64, "magnetic_order": "none"}, "notes_on_the_results": {"notes": ["Within 1.5 eV of the Fermi level the density of states, per eV and atom and averaged over about 0.1 eV, is highest (2.68) at −1.35 eV. Within 1.5 eV of the Fermi level it is lowest (0.19) at +0.60 eV.", "The remaining notes are on the crystal's structure and ground state.", "The crystal lies 64 meV per atom above another structure of this formula, one built by analogy with a form of CaNi₃, in space group R-3m."]}, "run_times": {"this_property": ["Our DFT code, r²SCAN single point with density of states, 2 runs (8 atoms, 9×9×9 k-mesh, 17×17×17 k-mesh for the density of states): 30 to 50 s each on 16 vCPUs (Intel Xeon).", "Of these, the runs added for the analysis of the shells (methods run: r²SCAN) used 13 vCPU-minutes.", "Of these, the runs added for the analysis of the Fermi level (methods run: r²SCAN) used 8.0 vCPU-minutes.", "A calculation may also rest on runs that weren't added for it."]}}